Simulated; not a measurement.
{"reaction": "ZnCl2 + Al(CH3)3 → Zn(CH3)Cl + Al(CH3)2Cl", "what": "Exchange of ligands in the gas: Cl on Zn changes places with CH3 on the Al of Al(CH3)3.", "about": "One reaction of two uncharged molecules in the gas. The first is a precursor for atomic layer or chemical vapour deposition, a fragment of one or the product of its earlier exchanges, and the other a co-reactant, etchant, by-product or radical that it may meet. Such reactions run where doses overlap, and are only analogues of those on a surface. The reaction was listed by rule, so the same pair may react faster in another way, and its molecules may never have been made. Each is taken as a monomer, though some, such as BH3 and many of Al's, dimerise. Formulas show which atoms are joined, and no multiple bonds.", "method": {"program": "PySCF 2.15.1, in Gaussian basis sets with density fitting. Elements beyond Kr have scalar-relativistic core potentials, and lighter ones no relativity.", "search": "The learned potential OrbMol-v2 searched each molecule's shapes, conformers and spins. It sought the path from random guesses with the bonds half made, and by drawing the free molecules together, and followed each saddle down on both sides. Isomers of one complex are taken to interconvert freely.", "structures": "The lowest few forms of each molecule and the lowest path's saddles were relaxed in ωB97X-D3(BJ), in def2-TZVP with def2-SVP on C and H. So were that path's intermediates, and the reactants' complex and the deepest one where the potential binds them by over 34 kJ/mol, in one whole spin. That functional also gave the harmonic vibrations (by finite differences), the dipoles, the Mayer bond orders and the Hirshfeld charges, whose free atoms are spherical, spin-restricted Hartree–Fock ones.", "energies": "Single points on those structures in def2-TZVPD, with no counterpoise correction. ωB97M-V is the main method, and each molecule has the spin that is lowest in it. Open shells are unrestricted, and so is a singlet saddle, pair's complex or molecule with a partly filled d shell, where ωB97X-D3(BJ) finds that lower. Those states were tested for stability only in that functional, from which the others start. The d⁰ molecules of Cr, Ru and Os were tested too, unless a doubt says otherwise, but are taken as open shells only where all four functionals prefer that by 8 kJ/mol or more, since exact exchange favours it. Other singlet molecules are restricted and untested. r²SCAN has no exact exchange, and usually puts barriers too low. Spin–orbit coupling is left out, but for the levels of free O, OH and halogen atoms, which are from separate first-order PBE0 runs in our DFT code.", "CCSD(T)": "On restricted Hartree–Fock orbitals with a frozen core, in def2-TZVPP, plus MP2's change on going to def2-QZVPP. It isn't extrapolated to a complete basis. Transition metals' outer s and p shells, and the d shells of Ga to Br and In to I, are correlated in these valence bases with no counterpoise correction, which overbinds their saddles and complexes (by up to 26 kJ/mol, or 39%, in a few tests in MP2).", "thermal_terms": "Ideal gases at 1 bar, of rigid rotors with unscaled harmonic vibrations, each in one conformer. The entropy of modes under about 100 cm⁻¹ is damped by Grimme's formula. All the methods share these terms.", "rates": "Transition-state theory from the free reactants over each saddle, with Eckart's tunnelling. That is in series with their meeting, as hard spheres 5 Å across, and with the products' parting, by detailed balance with such a meeting (or for a single product, with its falling apart at kT/h). They're forward rates, in the limit of high pressure, with any complex in a steady state. An error of 10 kJ/mol changes one eightfold at 300 °C. The shared entropies' error can be tenfold too, and isn't in the spread."}, "known_errors": ["Against measurements on small molecules, ωB97M-V missed three of our five marks. Its reaction enthalpies are off by 7 kJ/mol on average (8%) in 27 cases with no transition metal, which passed, and by 20 (24%) in 14 with one, which missed. Its 16 rates of abstraction are off threefold on average, which passed. Its 12 other rates are off twentyfold, and their changes between like cases by 106%, which missed. The worst are its only two of transition metals: Ti(NMe2)4 with NH3 is ten million times too slow, for no known reason, and Fe(CO)4 with H2, which changes spin, 20,000 times too fast. Its 20 activation energies are off by 7 kJ/mol (42%), which missed. In that order CCSD(T), which lacks that Ti case, is off by 6%, 16%, elevenfold, eightfold and 21%. Four more cases have no calculated rate. Nearly all the rates are of silanes and germanes, and none is of Mo, W, Ru, Rh or Ir, nor of an exchange between centres, a silylation, an addition to an oxo or a transfer of O.", "In 47 random cases with a rate, most of them small, a separate search from other random starts gave one over ten times higher in 1 (2%), by 300,000 times, and over ten times lower in 2.", "DFT refines only the potential's lowest saddle for a stage, unless that fails. "], "molecules": {"ZnCl2": {"spin": "singlet", "reacting_bonds": ["Zn–Cl 2.08 Å, order 1.10"], "charges_e": ["Zn +0.56"], "dipole_D": 0.03, "symmetry_number": 2}, "Al(CH3)3": {"spin": "singlet", "reacting_bonds": ["Al–C 1.96 Å, order 1.05"], "dipole_D": 0.01, "symmetry_number": 6}, "Zn(CH3)Cl": {"spin": "singlet", "reacting_bonds": ["Zn–C 1.93 Å, order 1.08"], "charges_e": ["Zn +0.51"], "dipole_D": 2.49, "symmetry_number": 3}, "Al(CH3)2Cl": {"spin": "singlet", "reacting_bonds": ["Al–Cl 2.11 Å, order 1.14"], "charges_e": ["Al +0.58"], "dipole_D": 2.18, "symmetry_number": 2}}, "reaction_enthalpy_at_298_K_kJ_mol": {"ωB97M-V": -49.8, "PW6B95-D3(BJ)": -49.9, "PBE0-D3(BJ)": -49.4, "r²SCAN-D4": -52.9, "CCSD(T)": -51.7, "range": "3.5 kJ/mol, 7% of their mean size", "signs": "agree"}, "of_which_zero_point_kJ_mol": 2.6, "reaction_entropy_at_298_K_J_mol_K": 11.7, "ωB97M-V_reaction_free_energy_at_1_bar_kJ_mol": {"100 °C": -54.5, "200 °C": -56.1, "300 °C": -57.8, "400 °C": -59.4}, "paths": [{"whole_spin": "singlet", "tries": 64, "path": "The lowest found. A lower one may exist.", "stages": [{"no_barrier": "On the potential the free reactants can fall together into an intermediate with both the old and the new bonds with no barrier. ωB97X-D3(BJ) single points at 25 places on that approach, from +2 to -116 kJ/mol over those molecules in their lowest spins, show none over 4 kJ/mol, though one between two of them wouldn't show, and that functional and basis tend to bind more than ωB97M-V does."}, {"no_barrier": "On the potential the free products can fall together into an intermediate with both the old and the new bonds with no barrier. ωB97X-D3(BJ) single points at 26 places on that approach, from +2 to -69 kJ/mol over those molecules in their lowest spins, show none over 4 kJ/mol, though one between two of them wouldn't show, and that functional and basis tend to bind more than ωB97M-V does."}], "lowest_complexes_found": [{"what": "the products' complex", "enthalpy_over_the_free_reactants_at_298_K_kJ_mol": {"ωB97M-V": -153.1, "PW6B95-D3(BJ)": -154.7, "PBE0-D3(BJ)": -155.6, "r²SCAN-D4": -159.7, "range": "6.6 kJ/mol, 4% of their mean size", "signs": "agree"}, "entropy_at_298_K_J_mol_K": -143.9, "parting": ["Zn–Cl 2.32 Å, order 0.56", "Al–C 5.15 Å, order 0.00"], "forming": ["Zn–C 1.95 Å, order 1.10", "Al–Cl 2.30 Å, order 0.60"], "other_bonds_between_the_two": ["Cl–Al 2.30 Å, order 0.60"], "charge_on_the_first_reactants_atoms_e": 0.16}, {"what": "an intermediate with both the old and the new bonds", "enthalpy_over_the_free_reactants_at_298_K_kJ_mol": {"ωB97M-V": -94.7, "PW6B95-D3(BJ)": -96.6, "PBE0-D3(BJ)": -100.0, "r²SCAN-D4": -104.2, "range": "9.5 kJ/mol, 10% of their mean size", "signs": "agree"}, "entropy_at_298_K_J_mol_K": -152.5, "parting": ["Zn–Cl 2.30 Å, order 0.63", "Al–C 2.20 Å, order 0.47"], "forming": ["Zn–C 2.07 Å, order 0.71", "Al–Cl 2.29 Å, order 0.55"], "charge_on_the_first_reactants_atoms_e": 0.01}]}], "rates": {"no_saddle": "The methods enter only by the reaction's free energy, so their agreement says nothing of the rate's error.", "°C": [100, 200, 300, 400], "log10_rate_constant_cm3_per_molecule_and_s": {"hard spheres": [-9.5, -9.4, -9.4, -9.4]}, "ωB97M-V_log10_chance_per_collision": [0.0, 0.0, 0.0, 0.0], "ωB97M-V_limited_at_300_°C_by": "the reactants' meeting, so this is only a ceiling, and the need to line up can make the real rate far lower"}, "run_times": ["search over shapes, conformers and spins, with the learned potential OrbMol-v2, 4 runs (3 to 13 atoms): 11 to 28 s each on 4 vCPUs (AMD EPYC, Intel Xeon).", "ωB97X-D3(BJ) relaxations and vibrations, and single points in four functionals, in PySCF, 4 runs (3 to 13 atoms): 63 to 320 s each on 4 vCPUs (AMD EPYC, Intel Xeon).", "search for a reaction's path, with the learned potential OrbMol-v2 (16 atoms): 187 s on 16 vCPUs (Intel Xeon).", "ωB97X-D3(BJ) single points along a path, in PySCF, 2 runs (16 atoms): 375 to 410 s each on 8 vCPUs (Intel Xeon).", "ωB97X-D3(BJ) relaxation of a complex, its vibrations, and single points in four functionals, in PySCF, 2 runs (16 atoms): 856 to 1,024 s each on 8 vCPUs (Intel Xeon).", "CCSD(T) in a triple-zeta basis, and MP2 in that and a quadruple-zeta one, in PySCF (3 atoms): 117 s on 4 vCPUs (Intel Xeon).", "CCSD(T) in a triple-zeta basis, and MP2 in that and a quadruple-zeta one, in PySCF, 3 runs (6 to 13 atoms): 156 to 398 s each on 8 vCPUs (AMD EPYC)."]}